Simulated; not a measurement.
{"series": "Adsorption of the fluorocarbons on a free monolayer of h-BN", "what_changes": "the carbon frame", "about": "These values are gathered from the members' own records, and the series may have further members that aren't given here. A pair of members is compared in the methods that have both. The methods disagree on it if two put it in opposite orders, each by more than any stated margin, and it's otherwise too close to tell if one is within that margin. Signs are counted likewise. A percentage is null where the mean size is within the margin. Agreement between methods doesn't show that they're right.", "quantities": [{"quantity": "adsorption energy, in eV", "methods_and_checks": ["Plane-wave PAW DFT, with one adsorbate in a periodic slab's cell. A learned potential proposed the poses, r²SCAN+rVV10 relaxed the best, and the other functionals took its lowest structure, which they relaxed again on metals and left as it was elsewhere, so another form may be lower in them. Each value is for the lowest structure found in which the adsorbate stays whole, counted from the clean slab and the free adsorbate, and is negative for binding. A member that reacted in every start, or in effect in its lowest structure, is missing. Reactions weren't searched for and no barrier was calculated, so a member with no remark on a lower product may be only metastable too. Members can also differ in their cell, as each one's coverage shows, and unlike surfaces in their slab's thickness and in how fully they're ended."], "members": [{"member": "CF4", "note": "0.7 per nm²; no bond to the surface; its class is unchecked against measurements", "r²SCAN+rVV10": -0.21, "rev-vdW-DF2": -0.16, "RPBE-D3": -0.11, "HSE06-D3": -0.13, "ωB97M-V": -0.21}, {"member": "C4F6", "note": "0.7 per nm²; no bond to the surface; its class is unchecked against measurements", "r²SCAN+rVV10": -0.48, "rev-vdW-DF2": -0.38, "RPBE-D3": -0.28, "HSE06-D3": -0.35, "ωB97M-V": -0.47}, {"member": "C4F8", "note": "0.7 per nm²; no bond to the surface; its class is unchecked against measurements", "r²SCAN+rVV10": -0.33, "rev-vdW-DF2": -0.27, "RPBE-D3": -0.19, "HSE06-D3": -0.24, "ωB97M-V": -0.35}], "agreement": {"margin": 0.05, "all methods": {"on_each_member's_sign": {"agree": 3, "disagree": 0}, "on_each_pair's_order": {"agree": 3, "disagree": 0}}, "rev-vdW-DF2 against r²SCAN+rVV10": {"on_each_member's_sign": {"agree": 3, "disagree": 0}, "on_each_pair's_order": {"agree": 3, "disagree": 0}, "mean_difference": 0.07, "mean_absolute_difference_as_percent_of_the_mean_size": 20.6, "mean_absolute_difference_in_changes_between_members_as_percent_of_their_mean_size": 18.5}, "RPBE-D3 against r²SCAN+rVV10": {"on_each_member's_sign": {"agree": 3, "disagree": 0}, "on_each_pair's_order": {"agree": 3, "disagree": 0}, "mean_difference": 0.147, "mean_absolute_difference_as_percent_of_the_mean_size": 43.1, "mean_absolute_difference_in_changes_between_members_as_percent_of_their_mean_size": 37.0}, "HSE06-D3 against r²SCAN+rVV10": {"on_each_member's_sign": {"agree": 3, "disagree": 0}, "on_each_pair's_order": {"agree": 3, "disagree": 0}, "mean_difference": 0.1, "mean_absolute_difference_as_percent_of_the_mean_size": 29.4, "mean_absolute_difference_in_changes_between_members_as_percent_of_their_mean_size": 18.5}, "ωB97M-V against r²SCAN+rVV10": {"on_each_member's_sign": {"agree": 3, "disagree": 0}, "on_each_pair's_order": {"agree": 3, "disagree": 0}, "mean_difference": -0.00333, "mean_absolute_difference_as_percent_of_the_mean_size": 2.9, "mean_absolute_difference_in_changes_between_members_as_percent_of_their_mean_size": 11.1}}}]}